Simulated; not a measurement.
{"formula": "VHTe2", "space_group": "R3m", "property": "orbital make-up of the electronic states", "method": {"name": "r²SCAN+rVV10, with Löwdin's projections of the states", "program": "our DFT code", "known_error": "In our tests on 61 crystals, our DFT code and VASP agreed within 0.05 eV on a centre and 1 point on a share nine times in ten, but another choice of orbitals often changes a share by 10 to 60% of itself, and typically moves a centre by 0.1 eV, or by 0.3 for an early metal's d and 0.7 for a metal's p."}, "notes": ["Our DFT code projects the states on free atoms' orbitals, made orthogonal by Löwdin's method, and our own script averages over energy, so counts and shares are approximate.", "A shell's centre is the mean energy of the middle 80% of its filled states, over all its element's atoms, and its marks are the means around their 10% and 90% points. Its count includes its share of the bonds, so a formally empty shell has one too.", "Energies are from the valence-band top, and states are counted down to −12 eV, or −17 for V 3d, Te 5s and Te 5p. A shell may have gaps between its marks, so its centre is a mean and needn't be a level. Weight in a distant band can pull a mark far out, and the centre too.", "The shares of the highest filled and the lowest empty state are means over any states that are degenerate with them. Those within 0.3 eV can differ, since a flatter band nearby can outweigh that state.", "The rest of the states lies in shells that aren't named, such as most elements' outer s, or in no orbital, as between the atoms. Most metals' empty p shells aren't projected on, so their neighbours' counts and shares take in part of that weight.", "These states are calculated without spin–orbit coupling, which would split Te 5p.", "The remaining notes are on the crystal's structure and ground state.", "Without spin–orbit coupling, a narrow gap in r²SCAN+rVV10 of a compound of Sb, Te, Hg or Tl can be too wide as well as too narrow."], "values": {"filled_shells": {"V 3d": {"electrons_per_atom": 4.0, "centre_eV": -1.86, "lower_mark_eV": -5.3, "upper_mark_eV": -0.4}, "H 1s": {"electrons_per_atom": 1.1, "centre_eV": -5.38, "lower_mark_eV": -7.0, "upper_mark_eV": -2.0}, "Te 5s": {"electrons_per_atom": 1.9, "centre_eV": -10.99, "lower_mark_eV": -12.5, "upper_mark_eV": -6.6}, "Te 5p": {"electrons_per_atom": 4.2, "centre_eV": -2.67, "lower_mark_eV": -5.8, "upper_mark_eV": -0.6}}, "shares_within_0.3_eV_of_the_valence_band_top_percent": {"Te 5p": 54, "V 3d": 41, "H 1s": 1, "Te 5s": 1, "the rest": 3}, "shares_within_0.3_eV_of_the_conduction_band_bottom_percent": {"V 3d": 76, "Te 5p": 18, "Te 5s": 1, "H 1s": 1, "the rest": 3}, "shares_of_the_highest_filled_state_percent": {"Te 5p": 89, "V 3d": 7, "the rest": 4}, "shares_of_the_lowest_empty_state_percent": {"V 3d": 75, "Te 5p": 19, "Te 5s": 2, "H 1s": 1, "the rest": 3}}, "structure": {"cell": {"a": 3.447, "c": 21.906}, "sites": [["V", "3a", 0, 0, 0], ["H", "3a", 0, 0, 0.3331], ["Te", "3a", 0, 0, 0.5821], ["Te", "3a", 0, 0, 0.751]], "relaxed_in": "r²SCAN+rVV10", "starting_structure": "a guess, made by putting other elements into a known structure and scaling its cell"}, "ground_state": {"method": "r²SCAN+rVV10", "program": "our DFT code", "energy_above_hull_meV_per_atom": 105, "magnetic_order": "none"}, "run_times": {"this_property": ["Our DFT code, r²SCAN+rVV10 single point with density of states (4 atoms, 9×9×9 k-mesh, 19×19×19 k-mesh for the density of states): 24 s on 16 vCPUs (Intel Xeon)."]}}